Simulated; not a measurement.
{"series": "Adsorption of chlorinating gases on Si(110), with one H on each top Si atom", "what_changes": "the gas", "about": "These values are gathered from the members' own records, and the series may have further members that aren't given here. A pair of members is compared in the methods that have both. The methods disagree on it if two put it in opposite orders, each by more than any stated margin, and it's otherwise too close to tell if one is within that margin. Signs are counted likewise. A percentage is null where the mean size is within the margin. Agreement between methods doesn't show that they're right.", "quantities": [{"quantity": "adsorption energy, in eV", "methods_and_checks": ["Plane-wave PAW DFT, with one adsorbate in a periodic slab's cell. A learned potential proposed the poses, r²SCAN+rVV10 relaxed the best, and the other functionals took its lowest structure, which they relaxed again on metals and left as it was elsewhere, so another form may be lower in them. Each value is for the lowest structure found in which the adsorbate stays whole, counted from the clean slab and the free adsorbate, and is negative for binding. A member that reacted in every start, or in effect in its lowest structure, is missing. Reactions weren't searched for and no barrier was calculated, so a member with no remark on a lower product may be only metastable too. Members can also differ in their cell, as each one's coverage shows, and unlike surfaces in their slab's thickness and in how fully they're ended."], "members": [{"member": "HCl", "note": "0.8 per nm²; no bond to the surface; its class is unchecked against measurements", "r²SCAN+rVV10": -0.14, "rev-vdW-DF2": -0.14, "RPBE-D3": -0.15, "HSE06-D3": -0.17, "ωB97M-V": -0.14}, {"member": "Cl2", "note": "0.8 per nm²; no bond to the surface; the search also met a lower product of a reaction, at -3.23 eV in r²SCAN+rVV10; its class is unchecked against measurements", "r²SCAN+rVV10": -0.22, "rev-vdW-DF2": -0.23, "RPBE-D3": -0.2, "HSE06-D3": -0.22, "ωB97M-V": -0.14}, {"member": "BCl3", "note": "0.8 per nm²; no bond to the surface; its class is unchecked against measurements", "r²SCAN+rVV10": -0.28, "rev-vdW-DF2": -0.28, "RPBE-D3": -0.27, "HSE06-D3": -0.36, "ωB97M-V": -0.34}], "agreement": {"margin": 0.05, "all methods": {"on_each_member's_sign": {"agree": 3, "disagree": 0}, "on_each_pair's_order": {"agree": 1, "disagree": 0, "too_close_to_tell": 2}}, "rev-vdW-DF2 against r²SCAN+rVV10": {"on_each_member's_sign": {"agree": 3, "disagree": 0}, "on_each_pair's_order": {"agree": 2, "disagree": 0, "too_close_to_tell": 1}, "mean_difference": -0.00333, "mean_absolute_difference_as_percent_of_the_mean_size": 1.6, "mean_absolute_difference_in_changes_between_members_as_percent_of_their_mean_size": 7.1}, "RPBE-D3 against r²SCAN+rVV10": {"on_each_member's_sign": {"agree": 3, "disagree": 0}, "on_each_pair's_order": {"agree": 2, "disagree": 0, "too_close_to_tell": 1}, "mean_difference": 0.00667, "mean_absolute_difference_as_percent_of_the_mean_size": 6.2, "mean_absolute_difference_in_changes_between_members_as_percent_of_their_mean_size": 21.4}, "HSE06-D3 against r²SCAN+rVV10": {"on_each_member's_sign": {"agree": 3, "disagree": 0}, "on_each_pair's_order": {"agree": 2, "disagree": 0, "too_close_to_tell": 1}, "mean_difference": -0.0367, "mean_absolute_difference_as_percent_of_the_mean_size": 17.2, "mean_absolute_difference_in_changes_between_members_as_percent_of_their_mean_size": 57.1}, "ωB97M-V against r²SCAN+rVV10": {"on_each_member's_sign": {"agree": 3, "disagree": 0}, "on_each_pair's_order": {"agree": 2, "disagree": 0, "too_close_to_tell": 1}, "mean_difference": 0.00667, "mean_absolute_difference_as_percent_of_the_mean_size": 21.9, "mean_absolute_difference_in_changes_between_members_as_percent_of_their_mean_size": 100.0}}}]}